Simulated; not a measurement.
{"formula": "Mg6CrN5", "space_group": "P6_3/mcm", "property": "Bader charges", "method": {"name": "r²SCAN, with Bader's analysis of the density", "program": "our DFT code", "known_error": "In our tests on over 100 crystals, our DFT code's and VASP's mean charges of an element differed by 0.01 e in the median, and by about 0.3 e at most, in perchlorates, where our DFT code's match a calculation with all the electrons."}, "notes": ["Sites are numbered by element in the order of the structure's list, and are given only where an element's atoms differ by 0.05 e or more.", "A range is over the atoms of one site, which the magnetic order or its distortion makes unlike.", "A Bader charge is not an oxidation state: in a salt it's usually smaller, and in an alloy it also counts how the atoms share the space.", "Our own script averages the atoms' charges, and gives any maximum of the density on a bond between two like atoms of a non-metal or metalloid to those atoms.", "The remaining notes are on the crystal's structure and ground state.", "r²SCAN can choose the wrong magnetic order, or give one to a crystal that really has none."], "caution": "The crystal's structure or ground state is in some doubt; see the notes after the results.", "structure": {"cell": {"a": 5.609, "c": 10.882}, "sites": [["Mg", "12k", 0.4082, 0, 0.1155], ["Cr", "2a", 0, 0, 0.25], ["N", "4d", "1/3", "2/3", 0], ["N", "6g", 0.6886, 0, 0.25]], "relaxed_in": "r²SCAN", "starting_structure": "a guess, made by putting other elements into a known structure and scaling its cell"}, "values": {"mean_charges_e": {"Mg": 1.68, "Cr": 0.81, "N": -2.18}, "charges_of_unlike_sites_e": {"N1": -2.5, "N2": {"from": -2.04, "to": -1.93}}, "mean_basin_volumes_Å3": {"Mg": 5.4, "Cr": 17.5, "N": 19.6}}, "ground_state": {"method": "r²SCAN", "program": "our DFT code", "energy_above_hull_meV_per_atom": 127, "magnetic_order": "antiferromagnetic"}, "notes_on_the_results": {"notes": ["The remaining notes are on the crystal's structure and ground state.", "A distortion to a lower symmetry shifts atoms by up to 0.07 Å, which is averaged out in the structure that is given.", "Without a U, the gap in r²SCAN of a compound with moments on an open d shell can be several times too narrow."]}, "run_times": {"this_property": ["Our DFT code, r²SCAN single point with Bader charges (24 atoms, 144 k-points, spin-polarised): 37 s on 16 vCPUs (AMD EPYC)."]}}